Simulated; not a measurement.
{"material": "Imma MgB₇(010) on Pm-3m Ca₃SnO(110)", "family": "junctions of semiconductors and insulators", "design": {"substrate": "Ca3SnO", "film": "MgB7", "fit": 1}, "method": "One abrupt interface between two stoichiometric slabs in vacuum, at 0 K, with the film strained to the substrate. Indices are on the axes of each space group's standard setting. Each crystal was relaxed beforehand in r²SCAN+rVV10 in VASP. The learned potential PET-MAD ranked its faces and endings, and with D3 chose the arrangement, and but for magnetic metals and some other magnets set the film's thinning and inner displacements and each slab's far face, which DFT holds as they are. r²SCAN+rVV10 in our DFT code (PAW, 480 eV, dipole correction) relaxed up to 6 Å on each side of the interface, and the same atoms of each slab alone, for up to three pairs of endings. The values are those of the pair with the highest work of separation less the cost of its two cuts, which is the potential's less what the bare slabs gain in DFT. Band edges are those of the unstrained bulk crystals in HSE06, plus any spin–orbit shift from r²SCAN in VASP, lined up by the atoms' potentials in each slab's middle, and followed to the interface along any field there.", "check_against_measurements": {"summary": "The valence offsets were compared with published measurements on 103 pairs, whatever face was measured, and the conduction offsets on 40, many of them derived from measured gaps. They were 0.91 and 0.93 eV off (root mean square). Half of the valence offsets were within 0.38 eV, but 19 missed by over 1 eV, and the worst by 3.9 eV. Sorted afterwards, those with a face that is said to be made neutral by a partly filled plane, or with a warning of a field, did no better than predicting no change, and those with a gap of over 6 eV were about 1.2 eV off. The work and the dipole are unchecked. About a fifth of the library was added after this comparison: most of its magnets, ordered alloys and semimetals, every crystal of over 24 atoms, and those with Pr, Nd or a noble gas.", "properties": {"valence offset": {"bar": "missed, with a mean error in a change of 0.92 eV, against a bar of 0.35 and 1.76 for predicting no change", "least_change_taken_as_resolved": "0.95 eV"}, "conduction offset": {"bar": "missed, with a mean error in a change of 0.70 eV, against a bar of 0.35 and 1.42 for predicting no change", "least_change_taken_as_resolved": "0.95 eV"}}}, "known_limit": "Our DFT code often warns that a k-mesh, which is shifted off Γ, lacks the crystal's symmetry. For 107 bulk crystals with that warning, the HSE06 gaps were within 0.1 eV of VASP's. Its effect on the slabs is untested.", "warnings": ["Only those faces of MgB₇ that have small cells were tried, so it may have one of lower energy.", "Nothing tests how far the two crystals would react in time, or whether this interface could be grown. Other faces, endings or oxygen contents can give very different values."], "caution": "Some of these results are doubtful; see the notes after them.", "substrate": {"formula": "Ca3SnO", "space_group": "Pm-3m", "lattice_lengths_A": [4.809, 4.809, 4.809], "face": "(110)", "cells_in_the_ending": 1, "outer_planes_before_relaxing": "Ca, CaSnO at 1.7 Å (the cut goes through a plane of Ca₂, and leaves it partly filled, with Ca)", "on_the_relaxed_bare_face": "each element's outermost atom lies at a depth of 0.0 Å for Ca, 1.4 Å for O and 1.4 Å for Sn", "hse06_gap_eV": 0.24, "r2scan_rvv10_gap_without_spin_orbit_coupling_eV": 0.12, "spin_orbit_coupling_included": true, "bare_ionisation_energy_eV": 1.85, "bare_electron_affinity_eV": 1.61}, "film": {"formula": "MgB7", "space_group": "Imma", "lattice_lengths_A": [5.954, 10.416, 8.092], "face": "(010)", "cells_in_the_ending": 1, "outer_planes_before_relaxing": "Mg₂, B₄ at 1.0 Å, B₁₀ at 1.8 Å (the cut goes through a plane of Mg₄, and leaves it partly filled, with Mg₂)", "on_the_relaxed_bare_face": "each element's outermost atom lies at a depth of 0.0 Å for Mg and 1.2 Å for B", "note": "The lattice lengths are the unstrained crystal's, and the bare levels the strained film's.", "hse06_gap_eV": 2.15, "r2scan_rvv10_gap_without_spin_orbit_coupling_eV": 1.67, "spin_orbit_coupling_included": false, "bare_ionisation_energy_eV": 5.09, "bare_electron_affinity_eV": 2.94}, "fit": "2 cells of MgB₇(010) on 3 of Ca₃SnO(110), with [001] along [1-11], in 98.1 Å² and 361 atoms; the film is strained by +2.9% and −1.1% in the plane and −0.3% along its normal", "values": {"valence_offset_eV": -1.51, "conduction_offset_eV": 0.4, "work_of_separation_J_per_m2": 2.35, "shortest_distance_across_A": 2.09, "interface_dipole_eV": 1.73, "alignment": "straddling (type I), with the lower conduction edge in Ca₃SnO and the higher valence edge in Ca₃SnO"}, "standard_errors": {}, "definitions": {"valence_offset_eV": "The film's valence edge less the substrate's.", "conduction_offset_eV": "The film's conduction edge less the substrate's.", "work_of_separation_J_per_m2": "The energy to part the interface into two relaxed slabs, with the film still strained.", "shortest_distance_across_A": "The shortest distance between an atom of the substrate and one of the film.", "interface_dipole_eV": "How far joining raises the film's levels against the substrate's, from where a common vacuum level puts them."}, "search": ["the learned potential PET-MAD, with D3's dispersion, relaxed 32 placings, and has a work of separation of 2.29 J/m² for this one", "Ca₃SnO ends, before relaxing and in one cell of its face, in Ca, CaSnO at 1.7 Å (the cut goes through a plane of Ca₂, and leaves it partly filled, with Ca)", "MgB₇ ends, before relaxing and in one cell of its face, in Mg₂, B₄ at 1.0 Å, B₁₀ at 1.8 Å (the cut goes through a plane of Mg₄, and leaves it partly filled, with Mg₂)"], "other_endings": [], "bonding": "shortest distance across 2.09 Å (Mg–O, the film's atom first); contacts within 1.17 times their covalent radii and 0.7 Å of both atoms' shortest: Mg–O 1.0 per nm² at 2.09 Å, B–Ca 27.5 per nm² at 2.52–2.99 Å, Mg–Sn 3.1 per nm² at 2.56–3.11 Å, B–Sn 1.0 per nm² at 2.56 Å, Mg–Ca 3.1 per nm² at 2.98–3.41 Å", "structure": {"cell_A": [[4.809, 6.801, 0.0], [-9.618, 6.801, 0.0], [0.0, 0.0, 57.6]], "symbols": "Ca Ca Sn O Ca Ca Ca Sn O Ca Ca Ca Sn O Ca Ca Ca Sn O Ca Ca Ca Sn O Ca Ca Ca Sn O Ca Ca Ca Sn O Ca Ca Ca Sn O Ca Ca Ca Sn O Ca Ca Ca Sn O Ca Ca Ca Sn O Ca Ca Ca Sn O Ca Ca Ca Sn O Ca Ca Ca Sn O Ca Ca Ca Sn O Ca Ca Ca Sn O Ca Ca Ca Sn O Ca Ca Ca Sn O Ca Ca Ca Sn O Ca Ca Ca Sn O Ca Ca Ca Sn O Ca Mg Mg B B B B B B B B B B B B B B B B B B B B B B B B B B B B Mg Mg Mg Mg B B B B B B B B B B B B B B B B B B B B B B B B B B B B Mg Mg Mg Mg B B B B B B B B B B B B B B B B B B B B B B B B B B B B Mg Mg Mg Mg B B B B B B B B B B B B B B B B B B B B B B B B B B B B Mg Mg Mg Mg B B B B B B B B B B B B B B B B B B B B B B B B B B B B Mg Mg Mg Mg B B B B B B B B B B B B B B B B B B B B B B B B B B B B Mg Mg Mg Mg B B B B B B B B B B B B B B B B B B B B B B B B B B B B Mg Mg Mg Mg B B B B B B B B B B B B B B B B B B B B B B B B B B B B Mg Mg", "substrate_atoms": 105, "positions_from_the_learned_potential_A": [[-7.22, 5.44, 6.57], [-4.81, 10.11, 7.88], [-4.81, 6.73, 7.98], [-2.41, 10.4, 7.92], [-2.41, 8.42, 9.41], [-2.41, 11.82, 9.75], [-4.81, 6.83, 11.32], [-4.81, 10.16, 11.33], [-2.41, 6.8, 11.35], [-2.4, 11.9, 13.01], [-2.4, 8.5, 13.01], [-4.81, 10.2, 14.71], [-4.81, 6.8, 14.71], [-2.4, 10.2, 14.71], [-2.4, 8.5, 16.41], [-2.4, 11.9, 16.41], [-4.81, 6.8, 18.11], [-4.81, 10.2, 18.11], [-2.4, 6.8, 18.11], [-7.21, 5.1, 19.81], [-2.4, 8.5, 19.81], [-4.81, 10.2, 21.51], [-4.81, 6.8, 21.51], [-2.4, 10.2, 21.51], [-2.4, 8.5, 23.21], [-2.4, 11.9, 23.21], [-4.79, 6.91, 24.8], [-4.8, 10.25, 24.9], [-2.34, 6.79, 24.91], [-2.4, 11.87, 26.54], [-2.17, 8.41, 26.78], [-4.47, 9.95, 28.38], [-4.93, 6.8, 27.84], [-2.29, 10.31, 28.22], [-2.44, 11.86, 30.17], [2.4, 5.44, 6.57], [-0.0, 3.31, 7.88], [-4.81, 13.53, 7.98], [2.4, 3.6, 7.92], [-7.21, 8.42, 9.41], [2.4, 5.02, 9.75], [-0.0, 0.03, 11.32], [-0.0, 3.36, 11.33], [-7.22, 6.8, 11.35], [2.4, 5.1, 13.01], [-7.21, 8.5, 13.01], [0.0, 3.4, 14.71], [0.0, 0.0, 14.71], [2.4, 3.4, 14.71], [-7.21, 8.5, 16.41], [2.4, 5.1, 16.41], [0.0, 0.0, 18.11], [-0.0, 3.4, 18.11], [-7.21, 6.8, 18.11], [2.4, 5.1, 19.81], [-7.21, 8.5, 19.81], [-0.0, 3.4, 21.51], [0.0, 0.0, 21.51], [2.4, 3.4, 21.51], [-7.21, 8.5, 23.21], [2.4, 5.1, 23.21], [4.78, 6.78, 24.87], [-0.02, 3.4, 24.88], [-7.26, 6.79, 24.84], [2.56, 5.05, 26.84], [-7.26, 8.48, 26.49], [-0.06, 3.48, 28.06], [0.08, 0.11, 28.58], [2.17, 3.24, 28.1], [-2.54, 1.84, 30.16], [-2.41, 5.44, 6.57], [-0.0, 10.11, 7.88], [-0.0, 6.73, 7.98], [-2.41, 3.6, 7.92], [2.4, 8.42, 9.41], [-2.41, 5.02, 9.75], [-0.0, 6.83, 11.32], [-0.0, 10.16, 11.33], [2.4, 6.8, 11.35], [-2.4, 5.1, 13.01], [-2.4, 1.7, 13.01], [0.0, 10.2, 14.71], [0.0, 6.8, 14.71], [-2.4, 3.4, 14.71], [-2.4, 1.7, 16.41], [-2.4, 5.1, 16.41], [0.0, 6.8, 18.11], [-4.81, 3.4, 18.11], [2.4, 6.8, 18.11], [-2.4, 5.1, 19.81], [-2.4, 1.7, 19.81], [-4.81, 3.4, 21.51], [0.0, 6.8, 21.51], [-2.4, 3.4, 21.51], [-2.4, 1.7, 23.21], [-2.4, 5.1, 23.21], [0.06, 6.71, 24.89], [0.01, 10.13, 24.87], [2.42, 6.79, 24.96], [-2.52, 5.05, 26.46], [2.36, 8.48, 26.67], [-4.81, 3.59, 28.29], [0.2, 6.79, 28.59], [-2.4, 3.44, 28.22], [-2.17, 5.21, 29.82], [-6.82, 8.61, 51.03], [2.19, 8.58, 50.48], [0.34, 0.83, 50.07], [0.55, 6.27, 50.09], [2.21, 3.55, 49.67], [-1.34, 3.53, 49.79], [1.23, 2.15, 49.33], [-0.37, 4.92, 49.36], [-7.77, 7.25, 49.22], [1.4, 4.95, 49.28], [-0.53, 2.13, 49.25], [-5.78, 10.03, 49.28], [-4.4, 12.95, 49.08], [1.98, 6.64, 49.08], [3.71, 7.22, 49.08], [-4.37, 11.14, 49.08], [0.46, 2.63, 47.74], [-5.91, 8.93, 47.76], [-7.64, 8.36, 47.73], [0.41, 4.46, 47.77], [-0.97, 1.53, 47.6], [-5.36, 10.65, 47.61], [-8.21, 6.65, 47.59], [1.85, 5.56, 47.62], [4.41, 6.61, 47.56], [1.27, 7.27, 47.56], [3.4, 5.19, 46.94], [-2.53, 1.89, 46.92], [0.54, 1.15, 46.7], [0.33, 5.94, 46.72], [2.83, 6.94, 45.85], [-4.38, 12.04, 45.85], [2.23, 3.52, 45.84], [-1.36, 3.56, 45.84], [0.33, 5.94, 44.98], [0.53, 1.14, 44.98], [-2.54, 1.88, 44.72], [3.4, 5.19, 44.72], [1.27, 7.28, 44.1], [4.4, 6.6, 44.1], [1.83, 5.55, 44.06], [-8.22, 6.64, 44.06], [-5.35, 10.64, 44.06], [-0.97, 1.53, 44.06], [0.41, 4.46, 43.93], [-7.66, 8.35, 43.93], [-5.91, 8.93, 43.93], [0.45, 2.62, 43.93], [-4.36, 11.12, 42.57], [3.71, 7.23, 42.57], [1.96, 6.65, 42.57], [-4.4, 12.96, 42.57], [-5.78, 10.03, 42.44], [-0.54, 2.14, 42.44], [1.4, 4.94, 42.44], [-7.78, 7.25, 42.44], [-0.41, 4.9, 42.4], [1.27, 2.18, 42.4], [-1.41, 3.49, 41.79], [2.27, 3.59, 41.78], [0.53, 6.24, 41.52], [0.33, 0.83, 41.52], [-6.78, 8.64, 40.66], [0.43, 3.54, 40.66], [2.23, 8.62, 40.65], [3.45, 5.26, 40.65], [0.33, 0.83, 39.79], [0.53, 6.24, 39.79], [2.27, 3.58, 39.53], [-1.41, 3.49, 39.52], [1.27, 2.18, 38.91], [-0.41, 4.9, 38.91], [-7.78, 7.25, 38.87], [1.4, 4.94, 38.87], [-0.54, 2.14, 38.87], [-5.78, 10.03, 38.87], [-4.4, 12.96, 38.74], [1.96, 6.65, 38.74], [3.71, 7.23, 38.74], [-4.36, 11.12, 38.74], [0.45, 2.62, 37.38], [-5.91, 8.93, 37.38], [-7.66, 8.35, 37.38], [0.41, 4.46, 37.38], [-0.97, 1.52, 37.25], [-5.35, 10.64, 37.25], [-8.22, 6.64, 37.25], [1.84, 5.55, 37.25], [4.4, 6.6, 37.21], [1.27, 7.28, 37.21], [3.4, 5.19, 36.59], [-2.54, 1.89, 36.59], [0.53, 1.14, 36.33], [0.33, 5.94, 36.33], [2.83, 6.94, 35.46], [-4.38, 12.04, 35.46], [2.23, 3.52, 35.46], [-1.36, 3.56, 35.46], [0.32, 5.91, 34.59], [0.52, 1.15, 34.6], [-2.54, 1.88, 34.37], [3.4, 5.19, 34.36], [1.25, 7.26, 33.74], [4.39, 6.61, 33.75], [1.84, 5.55, 33.67], [-8.22, 6.64, 33.72], [-5.35, 10.64, 33.72], [-0.99, 1.53, 33.68], [0.41, 4.45, 33.51], [-7.66, 8.35, 33.56], [-5.92, 8.94, 33.58], [0.43, 2.62, 33.53], [-4.35, 11.12, 32.24], [3.69, 7.24, 32.21], [1.95, 6.65, 32.19], [-4.38, 12.95, 32.24], [-5.77, 10.03, 32.08], [-0.54, 2.14, 32.04], [1.39, 4.96, 32.0], [-7.79, 7.25, 32.06], [-0.39, 4.94, 31.95], [1.25, 2.13, 31.97], [-1.31, 3.57, 31.59], [2.23, 3.52, 31.61], [0.49, 6.29, 31.13], [0.32, 0.79, 31.17], [-7.43, 8.88, 29.69], [3.45, 5.25, 30.72], [-2.02, 5.21, 51.03], [-2.62, 11.98, 50.48], [-4.46, 4.23, 50.07], [-4.26, 9.67, 50.09], [-2.6, 6.95, 49.67], [-6.15, 6.93, 49.79], [-3.58, 5.55, 49.33], [-5.18, 8.32, 49.36], [-2.96, 3.85, 49.22], [-3.41, 8.35, 49.28], [-5.34, 5.53, 49.25], [-0.97, 6.63, 49.28], [0.41, 9.55, 49.08], [-2.83, 10.04, 49.08], [-1.1, 10.62, 49.08], [0.44, 7.74, 49.08], [-4.35, 6.03, 47.74], [-1.1, 5.53, 47.76], [-2.84, 4.96, 47.73], [-4.4, 7.86, 47.77], [-5.78, 4.93, 47.6], [-0.55, 7.25, 47.61], [-3.4, 3.25, 47.59], [-2.96, 8.96, 47.62], [-0.4, 10.01, 47.56], [-3.54, 10.67, 47.56], [-1.41, 8.59, 46.94], [-7.34, 5.29, 46.92], [-4.27, 4.55, 46.7], [-4.48, 9.34, 46.72], [-1.97, 10.34, 45.85], [0.43, 8.64, 45.85], [-2.58, 6.92, 45.84], [-6.17, 6.96, 45.84], [-4.48, 9.34, 44.98], [-4.28, 4.54, 44.98], [-7.35, 5.28, 44.72], [-1.41, 8.59, 44.72], [-3.54, 10.68, 44.1], [-0.41, 10.0, 44.1], [-2.97, 8.95, 44.06], [-3.41, 3.24, 44.06], [-0.54, 7.24, 44.06], [-5.78, 4.93, 44.06], [-4.4, 7.86, 43.93], [-2.85, 4.95, 43.93], [-1.1, 5.53, 43.93], [-4.36, 6.02, 43.93], [0.45, 7.72, 42.57], [-1.1, 10.63, 42.57], [-2.85, 10.05, 42.57], [0.41, 9.56, 42.57], [-0.97, 6.63, 42.44], [-5.35, 5.54, 42.44], [-3.41, 8.34, 42.44], [-2.97, 3.85, 42.44], [-5.22, 8.3, 42.4], [-3.54, 5.58, 42.4], [-6.22, 6.89, 41.79], [-2.54, 6.99, 41.78], [-4.28, 9.64, 41.52], [-4.48, 4.24, 41.52], [-1.97, 5.24, 40.66], [-4.38, 6.94, 40.66], [-2.58, 12.02, 40.65], [-1.36, 8.66, 40.65], [-4.48, 4.24, 39.79], [-4.28, 9.64, 39.79], [-2.54, 6.98, 39.53], [-6.22, 6.89, 39.52], [-3.54, 5.58, 38.91], [-5.22, 8.3, 38.91], [-2.97, 3.85, 38.87], [-3.41, 8.34, 38.87], [-5.35, 5.54, 38.87], [-0.97, 6.63, 38.87], [0.41, 9.56, 38.74], [-2.85, 10.05, 38.74], [-1.1, 10.63, 38.74], [0.45, 7.72, 38.74], [-4.36, 6.02, 37.38], [-1.1, 5.53, 37.38], [-2.85, 4.95, 37.38], [-4.4, 7.86, 37.38], [-5.78, 4.93, 37.25], [-0.54, 7.24, 37.25], [-3.41, 3.24, 37.25], [-2.97, 8.95, 37.25], [-0.41, 10.0, 37.21], [-3.54, 10.68, 37.21], [-1.41, 8.59, 36.59], [-7.35, 5.29, 36.59], [-4.28, 4.54, 36.33], [-4.48, 9.34, 36.33], [-1.97, 10.34, 35.46], [0.43, 8.64, 35.46], [-2.58, 6.92, 35.46], [-6.17, 6.96, 35.46], [-4.49, 9.35, 34.63], [-4.27, 4.54, 34.61], [-7.35, 5.29, 34.38], [-1.41, 8.59, 34.39], [-3.54, 10.68, 33.77], [-0.4, 10.01, 33.74], [-2.97, 8.96, 33.74], [-3.4, 3.23, 33.68], [-0.56, 7.23, 33.71], [-5.8, 4.92, 33.71], [-4.41, 7.85, 33.61], [-2.85, 4.94, 33.54], [-1.12, 5.51, 33.54], [-4.38, 6.02, 33.55], [0.43, 7.73, 32.23], [-1.09, 10.61, 32.22], [-2.85, 10.05, 32.24], [0.42, 9.53, 32.22], [-1.01, 6.62, 32.08], [-5.35, 5.51, 32.04], [-3.41, 8.35, 32.15], [-2.99, 3.85, 32.02], [-5.22, 8.35, 32.06], [-3.58, 5.54, 31.99], [-6.19, 6.97, 31.65], [-2.61, 6.94, 31.64], [-4.27, 9.65, 31.16], [-4.52, 4.18, 31.1], [-4.39, 7.27, 30.33], [-1.31, 8.56, 30.7]], "relaxed_positions_A": [[-7.22, 5.44, 6.57], [-4.81, 10.11, 7.88], [-4.81, 6.73, 7.98], [-2.41, 10.4, 7.92], [-2.41, 8.42, 9.41], [-2.41, 11.82, 9.75], [-4.81, 6.83, 11.32], [-4.81, 10.16, 11.33], [-2.41, 6.8, 11.35], [-2.4, 11.9, 13.01], [-2.4, 8.5, 13.01], [-4.81, 10.2, 14.71], [-4.81, 6.8, 14.71], [-2.4, 10.2, 14.71], [-2.4, 8.5, 16.41], [-2.4, 11.9, 16.41], [-4.81, 6.8, 18.11], [-4.81, 10.2, 18.11], [-2.4, 6.8, 18.11], [-7.21, 5.1, 19.81], [-2.4, 8.5, 19.81], [-4.81, 10.2, 21.51], [-4.81, 6.8, 21.51], [-2.4, 10.2, 21.51], [-2.4, 8.5, 23.21], [-2.4, 11.9, 23.21], [-4.8, 6.81, 24.82], [-4.82, 10.21, 24.88], [-2.34, 6.77, 24.93], [-2.46, 11.83, 26.49], [-2.36, 8.38, 26.79], [-4.7, 10.11, 28.2], [-4.99, 6.67, 27.81], [-2.36, 10.27, 28.15], [-2.5, 11.84, 30.03], [2.4, 5.44, 6.57], [-0.0, 3.31, 7.88], [-4.81, 13.53, 7.98], [2.4, 3.6, 7.92], [-7.21, 8.42, 9.41], [2.4, 5.02, 9.75], [-0.0, 0.03, 11.32], [-0.0, 3.36, 11.33], [-7.22, 6.8, 11.35], [2.4, 5.1, 13.01], [-7.21, 8.5, 13.01], [0.0, 3.4, 14.71], [0.0, 0.0, 14.71], [2.4, 3.4, 14.71], [-7.21, 8.5, 16.41], [2.4, 5.1, 16.41], [0.0, 0.0, 18.11], [0.0, 3.4, 18.11], [-7.21, 6.8, 18.11], [2.4, 5.1, 19.81], [-7.21, 8.5, 19.81], [0.0, 3.4, 21.51], [0.0, 0.0, 21.51], [2.4, 3.4, 21.51], [-7.21, 8.5, 23.21], [2.4, 5.1, 23.21], [4.78, 6.77, 24.82], [0.03, 3.39, 24.86], [-7.28, 6.78, 24.83], [2.39, 5.03, 26.78], [-7.34, 8.46, 26.59], [0.43, 3.53, 29.26], [-0.02, 0.05, 28.58], [2.51, 3.17, 28.2], [-2.7, 1.79, 30.13], [-2.41, 5.44, 6.57], [-0.0, 10.11, 7.88], [-0.0, 6.73, 7.98], [-2.41, 3.6, 7.92], [2.4, 8.42, 9.41], [-2.41, 5.02, 9.75], [-0.0, 6.83, 11.32], [-0.0, 10.16, 11.33], [2.4, 6.8, 11.35], [-2.4, 5.1, 13.01], [-2.4, 1.7, 13.01], [0.0, 10.2, 14.71], [0.0, 6.8, 14.71], [-2.4, 3.4, 14.71], [-2.4, 1.7, 16.41], [-2.4, 5.1, 16.41], [0.0, 6.8, 18.11], [-4.81, 3.4, 18.11], [2.4, 6.8, 18.11], [-2.4, 5.1, 19.81], [-2.4, 1.7, 19.81], [-4.81, 3.4, 21.51], [0.0, 6.8, 21.51], [-2.4, 3.4, 21.51], [-2.4, 1.7, 23.21], [-2.4, 5.1, 23.21], [0.06, 6.82, 24.91], [0.03, 10.16, 24.88], [2.43, 6.79, 24.97], [-2.22, 4.95, 26.52], [2.6, 8.51, 26.74], [-4.82, 3.52, 28.15], [0.11, 6.83, 28.49], [-2.4, 3.39, 28.31], [-2.37, 5.23, 29.68], [-6.93, 8.63, 50.96], [2.08, 8.6, 50.42], [0.23, 0.85, 50.0], [0.44, 6.29, 50.02], [2.1, 3.57, 49.6], [-1.45, 3.55, 49.72], [1.12, 2.17, 49.27], [-0.48, 4.94, 49.29], [-7.88, 7.27, 49.15], [1.29, 4.97, 49.21], [-0.64, 2.15, 49.18], [-5.89, 10.05, 49.21], [-4.51, 12.98, 49.01], [1.87, 6.66, 49.01], [3.6, 7.24, 49.02], [-4.48, 11.16, 49.01], [0.35, 2.65, 47.68], [-6.02, 8.95, 47.69], [-7.75, 8.38, 47.66], [0.3, 4.48, 47.7], [-1.08, 1.55, 47.53], [-5.47, 10.67, 47.55], [-8.32, 6.67, 47.52], [1.74, 5.58, 47.55], [4.3, 6.63, 47.5], [1.16, 7.29, 47.49], [3.29, 5.21, 46.87], [-2.64, 1.91, 46.86], [0.43, 1.17, 46.63], [0.22, 5.96, 46.65], [2.72, 6.96, 45.78], [-4.49, 12.06, 45.78], [2.12, 3.54, 45.77], [-1.47, 3.58, 45.77], [0.22, 5.96, 44.92], [0.42, 1.16, 44.91], [-2.65, 1.9, 44.65], [3.29, 5.21, 44.65], [1.16, 7.3, 44.03], [4.29, 6.62, 44.03], [1.72, 5.57, 43.99], [-8.33, 6.66, 44.0], [-5.46, 10.66, 44.0], [-1.08, 1.55, 43.99], [0.3, 4.48, 43.86], [-7.77, 8.38, 43.86], [-6.02, 8.95, 43.86], [0.34, 2.64, 43.86], [-4.47, 11.14, 42.5], [3.6, 7.25, 42.5], [1.85, 6.67, 42.5], [-4.5, 12.98, 42.5], [-5.89, 10.05, 42.37], [-0.65, 2.16, 42.37], [1.29, 4.96, 42.37], [-7.89, 7.28, 42.38], [-0.52, 4.92, 42.33], [1.16, 2.2, 42.33], [-1.52, 3.51, 41.72], [2.16, 3.61, 41.71], [0.42, 6.26, 41.45], [0.22, 0.86, 41.45], [-6.89, 8.66, 40.59], [0.32, 3.56, 40.59], [2.12, 8.64, 40.58], [3.34, 5.28, 40.58], [0.22, 0.86, 39.72], [0.42, 6.26, 39.72], [2.16, 3.61, 39.46], [-1.52, 3.51, 39.46], [1.16, 2.2, 38.84], [-0.52, 4.92, 38.84], [-7.89, 7.27, 38.8], [1.29, 4.96, 38.8], [-0.65, 2.16, 38.8], [-5.89, 10.05, 38.8], [-4.51, 12.98, 38.67], [1.85, 6.68, 38.67], [3.6, 7.25, 38.67], [-4.47, 11.14, 38.67], [0.34, 2.64, 37.31], [-6.02, 8.95, 37.31], [-7.77, 8.37, 37.31], [0.3, 4.48, 37.31], [-1.08, 1.55, 37.18], [-5.46, 10.66, 37.18], [-8.33, 6.66, 37.18], [1.73, 5.58, 37.18], [4.29, 6.62, 37.14], [1.16, 7.3, 37.14], [3.29, 5.21, 36.53], [-2.65, 1.91, 36.52], [0.42, 1.16, 36.26], [0.22, 5.96, 36.26], [2.72, 6.96, 35.4], [-4.49, 12.06, 35.4], [2.12, 3.54, 35.39], [-1.47, 3.58, 35.39], [0.21, 5.93, 34.51], [0.43, 1.17, 34.49], [-2.66, 1.89, 34.25], [3.29, 5.22, 34.25], [1.15, 7.26, 33.65], [4.3, 6.63, 33.64], [1.73, 5.55, 33.58], [-8.31, 6.66, 33.59], [-5.48, 10.66, 33.63], [-1.1, 1.54, 33.58], [0.3, 4.46, 33.42], [-7.77, 8.37, 33.42], [-6.04, 8.95, 33.49], [0.33, 2.63, 33.4], [-4.48, 11.12, 32.15], [3.6, 7.23, 32.12], [1.84, 6.64, 32.11], [-4.5, 12.96, 32.13], [-5.93, 10.04, 32.0], [-0.63, 2.14, 31.9], [1.29, 4.93, 31.91], [-7.89, 7.28, 31.91], [-0.5, 4.96, 31.83], [1.16, 2.18, 31.83], [-1.46, 3.58, 31.58], [2.11, 3.54, 31.35], [0.4, 6.31, 31.04], [0.19, 0.79, 31.02], [-6.81, 8.75, 29.87], [3.37, 5.22, 30.55], [-2.12, 5.23, 50.96], [-2.73, 12.0, 50.42], [-4.57, 4.25, 50.0], [-4.37, 9.69, 50.02], [-2.71, 6.97, 49.6], [-6.26, 6.95, 49.72], [-3.68, 5.57, 49.27], [-5.29, 8.34, 49.29], [-3.07, 3.87, 49.15], [-3.52, 8.37, 49.21], [-5.45, 5.55, 49.18], [-1.08, 6.65, 49.21], [0.3, 9.57, 49.01], [-2.94, 10.07, 49.01], [-1.21, 10.64, 49.02], [0.33, 7.76, 49.01], [-4.46, 6.05, 47.68], [-1.21, 5.55, 47.69], [-2.95, 4.98, 47.66], [-4.51, 7.88, 47.7], [-5.89, 4.95, 47.53], [-0.66, 7.27, 47.55], [-3.51, 3.27, 47.52], [-3.07, 8.98, 47.55], [-0.51, 10.03, 47.5], [-3.65, 10.69, 47.49], [-1.52, 8.61, 46.87], [-7.45, 5.31, 46.86], [-4.38, 4.57, 46.63], [-4.59, 9.36, 46.65], [-2.08, 10.36, 45.78], [0.32, 8.66, 45.78], [-2.69, 6.94, 45.77], [-6.28, 6.98, 45.77], [-4.59, 9.36, 44.92], [-4.39, 4.56, 44.91], [-7.46, 5.31, 44.65], [-1.52, 8.61, 44.65], [-3.65, 10.7, 44.03], [-0.52, 10.02, 44.03], [-3.08, 8.97, 43.99], [-3.52, 3.26, 44.0], [-0.65, 7.26, 44.0], [-5.89, 4.95, 43.99], [-4.51, 7.88, 43.86], [-2.96, 4.97, 43.86], [-1.21, 5.55, 43.86], [-4.47, 6.04, 43.86], [0.34, 7.74, 42.5], [-1.21, 10.65, 42.5], [-2.96, 10.07, 42.5], [0.3, 9.58, 42.5], [-1.08, 6.65, 42.37], [-5.46, 5.56, 42.37], [-3.52, 8.36, 42.37], [-3.08, 3.88, 42.38], [-5.33, 8.32, 42.33], [-3.65, 5.6, 42.33], [-6.33, 6.91, 41.72], [-2.65, 7.01, 41.71], [-4.39, 9.66, 41.45], [-4.59, 4.26, 41.45], [-2.08, 5.26, 40.59], [-4.49, 6.96, 40.59], [-2.69, 12.04, 40.58], [-1.47, 8.68, 40.58], [-4.59, 4.26, 39.72], [-4.39, 9.66, 39.72], [-2.65, 7.01, 39.46], [-6.33, 6.91, 39.46], [-3.65, 5.6, 38.84], [-5.33, 8.32, 38.84], [-3.08, 3.87, 38.8], [-3.52, 8.36, 38.8], [-5.46, 5.56, 38.8], [-1.08, 6.65, 38.8], [0.3, 9.58, 38.67], [-2.96, 10.08, 38.67], [-1.21, 10.65, 38.67], [0.34, 7.74, 38.67], [-4.47, 6.04, 37.31], [-1.21, 5.55, 37.31], [-2.96, 4.97, 37.31], [-4.5, 7.88, 37.31], [-5.89, 4.95, 37.18], [-0.65, 7.26, 37.18], [-3.52, 3.26, 37.18], [-3.08, 8.98, 37.18], [-0.52, 10.02, 37.14], [-3.65, 10.7, 37.14], [-1.52, 8.61, 36.53], [-7.46, 5.31, 36.52], [-4.39, 4.56, 36.26], [-4.59, 9.36, 36.26], [-2.08, 10.36, 35.4], [0.32, 8.66, 35.4], [-2.69, 6.94, 35.39], [-6.28, 6.98, 35.39], [-4.61, 9.36, 34.55], [-4.38, 4.56, 34.52], [-7.47, 5.3, 34.26], [-1.51, 8.61, 34.29], [-3.66, 10.69, 33.67], [-0.52, 10.02, 33.67], [-3.09, 8.98, 33.66], [-3.51, 3.24, 33.61], [-0.66, 7.24, 33.62], [-5.91, 4.94, 33.61], [-4.53, 7.88, 33.51], [-2.96, 4.96, 33.45], [-1.21, 5.53, 33.45], [-4.48, 6.03, 33.46], [0.31, 7.73, 32.14], [-1.21, 10.63, 32.15], [-2.97, 10.06, 32.16], [0.29, 9.57, 32.16], [-1.11, 6.64, 31.99], [-5.44, 5.54, 31.95], [-3.51, 8.36, 32.07], [-3.12, 3.88, 31.95], [-5.32, 8.38, 31.96], [-3.68, 5.59, 31.9], [-6.26, 6.98, 31.49], [-2.7, 6.97, 31.47], [-4.39, 9.68, 31.07], [-4.64, 4.17, 31.02], [-4.32, 7.43, 30.16], [-1.47, 8.58, 30.51]], "largest_force_eV_per_A": 0.042}, "notes_on_the_results": {"warnings": ["Ca₃SnO's bare levels, and so the dipole, are those of its partly filled plane, and may be far from a real surface's. So may the line-up, where the crystals hardly bond.", "r²SCAN all but closes Ca₃SnO's gap, so its edges are less sure.", "Alone, the slab of MgB₇ has states deep in its gap, as a face that isn't fully reconstructed does. Its bare levels, the dipole and the work may therefore be far from a real surface's, and so may the line-up where the crystals hardly bond.", "The joined cell has next to no gap in r²SCAN, so the offsets depend on how the states there are filled.", "The joined cell has rearranged, moving an atom of Ca in Ca₃SnO by 3.5 Å and an atom of Mg in MgB₇ by 3.0 Å, and another search could end elsewhere.", "Alone, the slab of MgB₇ has rearranged, moving an atom of Mg by 3.1 Å, much as in the joined cell. Its bare levels are that slab's, and the work is measured against it."]}, "run_times": ["structure search with the learned potential PET-MAD and D3 (361 atoms): 1,370 s on 16 vCPUs (AMD EPYC).", "r²SCAN+rVV10 potentials and edges of a bulk crystal in our DFT code, 2 runs (5 to 32 atoms): 4 to 11 s each on 16 vCPUs (AMD EPYC, Intel Xeon).", "HSE06 band edges of a bulk crystal in our DFT code, 2 runs (5 to 32 atoms): 8 to 22 s each on 16 vCPUs (AMD EPYC, Intel Xeon).", "r²SCAN+rVV10 relaxation of a slab in our DFT code, 3 runs (105 to 361 atoms): 160 to 2,788 s each on 16 vCPUs (AMD EPYC).", "r²SCAN+rVV10 single point of a slab in our DFT code, 3 runs (105 to 361 atoms): 130 to 685 s each on 16 vCPUs (AMD EPYC)."]}